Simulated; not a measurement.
{"formula": "YCuGa2", "space_group": "Cmcm", "property": "plasma frequency and Fermi velocity", "method": {"name": "r²SCAN", "program": "The DFT code and BoltzTraP2 26.3.1", "known_error": "In our tests on 28 metals, its plasma frequencies missed the measured ones by 13% in the median and were mostly too high, most of all in the magnets Fe and FeSn, at 1.7 and 2.6 times the measured."}, "notes": ["BoltzTraP2 interpolated the bands from 1640 irreducible k-points. The sums over the Fermi surface are at 300 K, without spin–orbit coupling. The plasma frequency is Drude's, unscreened. All electrons are taken to have one mean free path λ, which isn't calculated. Correlations that make electrons heavier are left out."], "caution": "The crystal's structure or ground state is in some doubt; see the notes after the results.", "structure": {"cell": {"a": 4.044, "b": 17.613, "c": 4.101}, "sites": [["Y", "4c", 0, 0.1074, 0.25], ["Cu", "4c", 0, 0.3291, 0.25], ["Ga", "4c", 0, 0.4631, 0.25], ["Ga", "4c", 0, 0.7495, 0.25]], "relaxed_in": "r²SCAN", "starting_structure": "a guess, made by putting other elements into another crystal's structure, and relaxing or resizing it with learned potentials"}, "values": {"plasma_frequency_eV": 5.43, "rms_fermi_velocity_1e5_m_per_s": 6.83, "resistivity_times_mean_free_path_1e-16_ohm_m2": 12.0, "lowest_plasma_frequency_eV": 4.78, "highest_plasma_frequency_eV": 5.77, "resistivity_times_mean_free_path_along_best_axis_1e-16_ohm_m2": 10.4, "resistivity_times_mean_free_path_along_worst_axis_1e-16_ohm_m2": 15.8}, "ground_state": {"method": "r²SCAN", "program": "dft", "energy_above_hull_meV_per_atom": 0, "magnetic_order": "none"}, "notes_on_the_results": {"notes": ["The plasma frequency is 5.77 eV along c, 5.70 along a and 4.78 along b, with a root mean square of 5.43. On their own k-mesh, these sums have 0.44 states per eV and atom at the Fermi level.", "The resistivity times λ is 10.4 × 10⁻¹⁶ Ω m² along a, 11.0 along c and 15.8 along b, with a harmonic mean of 12.0.", "The remaining notes are on the crystal's structure and ground state.", "Learned potentials relaxed some other structures of this formula and put them higher, and DFT didn't calculate them, so one may still be lower."]}, "run_times": {"this_property": ["r²SCAN single point with band energies (8 atoms, 320 k-points, bands at 108 k-points): 32 s on 4 vCPUs (AMD EPYC).", "r²SCAN single point with band energies, 6 runs (8 atoms, 320 k-points): from 13 s (bands at 320 k-points) to 27 s (bands at 1,640 k-points) on 16 vCPUs (AMD EPYC), summing to 1.9 min.", "BoltzTraP2, band interpolation and Boltzmann transport, 4 runs (8 atoms, 6 bands): from 11 s (108 irreducible k-points) to 36 s (1,640 irreducible k-points) on 4 vCPUs (AMD EPYC), summing to 78 s.", "Together these used 38 vCPU-minutes."]}}